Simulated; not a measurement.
{"formula": "Gd4Hf3O12", "space_group": "P-1", "property": "altermagnetism and spin splitting", "method": {"name": "r²SCAN", "program": "dft", "known_error": "Its classing of a given order agreed with a second analysis for all 137 antiferromagnets in our tests, so it is as sure as the calculated order and structure."}, "notes": ["These values belong to the calculated collinear order, which may well not be the real one, and another order would have others.", "The values leave out spin–orbit coupling.", "The remaining notes are on the crystal's structure and ground state.", "The gap in r²SCAN is typically 20 to 30% too narrow, by our tests.", "r²SCAN can choose the wrong magnetic order, or give one to a crystal that really has none."], "caution": "The crystal's structure or ground state is in some doubt; see the notes after the results.", "values": {"is_altermagnet": false, "largest_spin_moment_within_a_sphere_μB": 6.85}, "structure": {"cell": {"a": 6.347, "b": 6.406, "c": 6.63, "alpha": 99.9, "beta": 97.92, "gamma": 99.96}, "sites": [["Gd", "2i", 0.3004, 0.1344, 0.6094], ["Gd", "2i", 0.3839, 0.6995, 0.8676], ["Hf", "1a", 0, 0, 0], ["Hf", "2i", 0.1527, 0.6004, 0.3341], ["O", "2i", 0.0113, 0.6812, 0.8725], ["O", "2i", 0.0797, 0.9045, 0.2949], ["O", "2i", 0.1668, 0.4303, 0.5739], ["O", "2i", 0.3116, 0.0638, 0.9412], ["O", "2i", 0.4056, 0.8079, 0.5623], ["O", "2i", 0.4117, 0.584, 0.1824]], "relaxed_in": "r²SCAN", "starting_structure": "a guess, made by putting other elements into another crystal's structure, and relaxing or resizing it with learned potentials"}, "ground_state": {"method": "r²SCAN", "program": "dft", "energy_above_hull_meV_per_atom": 0, "magnetic_order": "antiferromagnetic", "kind_of_order_is_decided_in_this_method": false}, "notes_on_the_results": {"notes": ["In the calculated order, spins are opposed in all of the Gd1–Gd2 pairs at 3.59 Å and in all of the Gd1–Gd1 pairs at 3.63 Å. An element's sites are numbered as they come in the structure. The real crystal's pattern can be another.", "It isn't an altermagnet, since a translation takes one spin's atoms to the other's, which makes the two spins' bands the same at every k-point. None of the orders that were searched is one.", "The remaining notes are on the crystal's structure and ground state.", "Learned potentials relaxed some other structures of this formula and put them higher, and DFT didn't calculate them, so one may still be lower.", "The magnetic order is undecided, since the lowest states are too close to rank with confidence."]}}